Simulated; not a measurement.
{"material": "amorphous As₄₁Ga₉Si₈Te₄₂", "family": "chalcogenide glasses", "design": {"Ge": 0, "As": 41, "Sb": 0, "Si": 8, "Ga": 9, "chalcogens": {"Te": 100}}, "nominal_atomic_percent": {"As": 41, "Ga": 9, "Si": 8, "Te": 42.0}, "method": "One small cell of this glass, which a learned potential quenched from the melt. r²SCAN-D3 in the DFT code relaxed the atoms without spin, in a cell whose volume the potential had set, and HSE06 was run on the result. A gap lies between a cell's highest filled and lowest empty levels at Γ. The gap without tail states leaves about four orbitals per hundred atoms out of each band. The formation energy is from the elements' crystals, with no correction. The quench is many orders of magnitude faster than any real melt's, and the glass has no hydrogen or pores, so a deposited film may be denser or lighter. This composition may crystallise or unmix when it is really melted. In tests r²SCAN-D3 lowered the potential's resting cells by 20 to 75 meV/atom, so the potential's structures are approximate.", "check_against_measurements": "None of these values has been checked against measurements.", "atoms_in_the_cell": {"As": 33, "Ga": 7, "Si": 7, "Te": 34}, "shows_crystalline_order": false, "formation_energy_ev_per_atom": 0.007, "r2scan_gap_ev": 0.739, "r2scan_gap_without_tail_states_ev": 1.144, "hse06_gap_ev": 1.079, "hse06_gap_without_tail_states_ev": 1.499, "relaxation": {"converged": true, "steps": 16, "energy_change_ev": -2.479, "largest_force_left_ev_per_angstrom": 0.06}, "structure_from_the_learned_potential": {"cubic_cell_side_angstrom": 13.617, "positions_angstrom": {"As": [[8.78, 5.022, 3.658], [2.196, 1.913, 6.679], [0.524, 10.617, 4.275], [3.011, 13.472, 7.798], [3.412, 11.627, 11.157], [1.103, 1.551, 10.249], [3.511, 3.811, 3.925], [7.112, 5.286, 12.573], [4.616, 13.367, 9.869], [11.816, 10.456, 12.862], [13.335, 12.295, 12.173], [12.755, 6.689, 13.13], [4.206, 9.432, 10.211], [10.349, 11.407, 3.6], [0.314, 7.042, 2.896], [0.652, 5.17, 11.819], [12.82, 3.812, 7.902], [9.484, 3.7, 1.672], [5.76, 3.233, 13.031], [4.229, 3.584, 11.07], [12.213, 8.436, 11.409], [10.66, 7.251, 7.411], [1.991, 8.71, 3.671], [11.306, 11.651, 9.028], [12.716, 3.178, 11.855], [0.738, 13.295, 8.652], [6.224, 9.025, 11.67], [8.605, 10.006, 2.47], [11.902, 4.019, 2.062], [0.963, 7.915, 0.59], [4.932, 4.646, 7.508], [5.799, 3.122, 9.234], [5.711, 10.808, 13.386]], "Ga": [[7.256, 4.975, 10.082], [7.522, 0.174, 0.718], [2.893, 9.935, 7.133], [11.906, 3.167, 4.46], [6.697, 1.757, 3.56], [1.585, 2.306, 0.888], [9.147, 8.301, 9.111]], "Si": [[4.21, 2.928, 6.023], [13.18, 9.801, 1.061], [1.158, 11.665, 10.314], [1.437, 3.162, 8.529], [3.343, 1.379, 11.006], [12.046, 8.513, 2.701], [10.962, 9.316, 4.609]], "Te": [[6.808, 7.163, 8.736], [6.456, 10.779, 3.826], [6.171, 4.274, 3.083], [12.59, 1.883, 0.685], [11.349, 13.481, 10.911], [5.033, 6.897, 12.667], [13.57, 4.843, 5.622], [12.897, 6.023, 9.291], [0.899, 11.756, 1.918], [9.567, 3.551, 5.647], [9.563, 3.956, 9.358], [10.943, 13.601, 6.955], [6.04, 1.187, 5.995], [9.161, 1.195, 2.593], [2.697, 5.35, 8.751], [10.267, 4.103, 12.019], [2.696, 7.631, 5.922], [2.576, 11.891, 5.398], [12.333, 9.185, 6.713], [8.334, 11.338, 0.101], [5.008, 9.401, 1.863], [1.132, 9.457, 9.144], [10.223, 7.358, 1.463], [2.37, 4.68, 0.338], [8.812, 10.897, 9.087], [8.967, 8.034, 5.435], [5.309, 10.371, 8.036], [2.872, 0.38, 13.257], [12.678, 0.67, 4.845], [9.671, 7.806, 11.608], [5.282, 0.198, 2.045], [2.212, 1.589, 3.322], [8.811, 12.32, 5.552], [7.284, 1.384, 12.035]]}}, "structure_relaxed_by_dft": {"cubic_cell_side_angstrom": 13.617, "positions_angstrom": {"As": [[8.763, 5.513, 3.423], [2.309, 1.84, 6.913], [0.526, 10.436, 4.158], [3.151, 13.43, 7.993], [3.644, 11.671, 11.26], [1.229, 1.75, 10.503], [3.182, 4.061, 4.265], [7.509, 5.187, 12.61], [4.683, 13.53, 9.96], [11.834, 10.225, 12.567], [13.394, 12.084, 12.129], [12.701, 6.578, 13.099], [4.383, 9.619, 10.056], [10.27, 11.48, 3.659], [0.381, 7.0, 2.829], [0.602, 4.968, 11.969], [12.877, 3.439, 7.767], [9.739, 3.859, 1.643], [6.025, 3.17, 13.032], [4.435, 3.716, 11.23], [12.352, 8.204, 11.247], [10.376, 7.21, 7.159], [2.098, 8.674, 3.487], [11.315, 11.699, 8.89], [12.631, 3.033, 11.886], [0.902, 13.436, 8.963], [6.503, 9.178, 11.304], [8.355, 10.185, 2.67], [12.14, 3.967, 2.062], [0.889, 7.83, 0.535], [4.843, 4.843, 7.668], [5.892, 3.265, 9.3], [5.925, 10.784, 13.28]], "Ga": [[7.426, 5.071, 10.125], [7.639, 0.145, 0.779], [2.909, 9.946, 6.967], [12.095, 3.276, 4.453], [6.413, 1.919, 3.529], [1.758, 2.307, 1.073], [9.165, 8.377, 8.954]], "Si": [[4.158, 3.088, 6.238], [12.952, 9.602, 0.943], [1.394, 11.629, 10.382], [1.453, 3.191, 8.631], [3.481, 1.536, 11.218], [11.977, 8.357, 2.715], [10.822, 9.314, 4.54]], "Te": [[6.775, 7.284, 8.877], [6.154, 11.199, 3.802], [5.353, 4.179, 2.805], [12.764, 1.815, 0.649], [11.486, 13.419, 10.889], [5.317, 7.066, 12.403], [0.101, 4.866, 5.769], [11.9, 5.318, 9.361], [0.521, 11.635, 1.817], [9.689, 4.064, 5.376], [9.626, 3.712, 9.394], [10.73, 0.118, 6.968], [6.171, 1.59, 6.073], [8.937, 1.458, 2.682], [2.599, 5.435, 8.869], [9.947, 3.621, 12.498], [2.745, 7.634, 5.77], [2.309, 11.899, 5.332], [12.142, 9.135, 6.661], [8.56, 11.308, 0.311], [5.313, 8.788, 1.111], [1.165, 9.559, 8.996], [10.086, 7.107, 1.596], [2.286, 4.71, 0.353], [8.846, 11.008, 9.137], [8.698, 8.094, 5.252], [5.315, 10.563, 7.832], [3.153, 0.503, 13.487], [12.726, 0.763, 5.041], [9.83, 7.559, 11.342], [5.348, 13.368, 2.203], [2.013, 1.744, 3.599], [8.724, 12.373, 5.569], [7.221, 1.041, 12.025]]}}, "run_times": ["a learned potential's quench at 0.5 K/ps in LAMMPS, 4 melts to a run, 4 runs (400 atoms): 7,656 to 7,746 s each on 4 vCPUs (AMD EPYC).", "a learned potential's quench of 6 small cells in LAMMPS (80 atoms): 247 s on 4 vCPUs (AMD EPYC).", "r²SCAN-D3 relaxation, 6 runs (79 to 81 atoms): 124 to 919 s each on 16 vCPUs (AMD EPYC, Intel Xeon).", "r²SCAN-D3 single point, 6 runs (79 to 81 atoms): 11 to 20 s each on 16 vCPUs (AMD EPYC, Intel Xeon).", "HSE06 single point, 6 runs (79 to 81 atoms): 29 to 77 s each on 16 vCPUs (AMD EPYC, Intel Xeon)."]}